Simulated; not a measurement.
{"series": "Adsorption of ethyl compounds, EtX, on Mo(110), with half a layer of O in threefold hollows (2×1), beyond DFT", "what_changes": "the head group X", "about": "These values are gathered from the members' own records, and the series may have further members that aren't given here. A pair of members is compared in the methods that have both. The methods disagree on it if two put it in opposite orders, each by more than any stated margin, and it's otherwise too close to tell if one is within that margin. Signs are counted likewise. A percentage is null where the mean size is within the margin. Agreement between methods doesn't show that they're right.", "quantities": [{"quantity": "adsorption energy, in eV", "methods_and_checks": ["Plane-wave PAW DFT, with one adsorbate in a periodic slab's cell. A learned potential proposed the poses, r²SCAN+rVV10 relaxed the best, and the other functionals took its lowest structure, which they relaxed again on metals and left as it was elsewhere, so another form may be lower in them. Each value is for the lowest structure found in which the adsorbate stays whole, counted from the clean slab and the free adsorbate, and is negative for binding. A member that reacted in every start, or in effect in its lowest structure, is missing. Reactions weren't searched for and no barrier was calculated, so a member with no remark on a lower product may be only metastable too. Members can also differ in their cell, as each one's coverage shows, and unlike surfaces in their slab's thickness and in how fully they're ended. The methods beyond DFT are single points on r²SCAN+rVV10's structures. The RPA takes the whole slab and PBEsol's orbitals, and rSE adds renormalised single excitations. A CCSD(T)-corrected value is RPA+rSE's on the slab, or failing that r²SCAN+rVV10's, plus CCSD(T)'s difference from it on a capped cluster."], "members": [{"member": "EtOH", "note": "0.9 per nm²; O bonded to the surface's Mo at 2.37 Å; in r²SCAN+rVV10 its class is unchecked against measurements; in RPA its class is unchecked against measurements", "RPA": -0.91, "r²SCAN+rVV10": -1.12, "rev-vdW-DF2": -0.96, "vdW-DF2": -0.77}, {"member": "EtSH", "note": "0.9 per nm²; S bonded to the surface's Mo at 2.45 Å; the search also met a lower product of a reaction, at -2.38 eV in r²SCAN+rVV10; in r²SCAN+rVV10 its class is unchecked against measurements; in RPA its class is unchecked against measurements", "RPA": -0.96, "r²SCAN+rVV10": -1.23, "rev-vdW-DF2": -1.11, "vdW-DF2": -0.79}], "agreement": {"margin": 0.05, "all methods": {"on_each_member's_sign": {"agree": 2, "disagree": 0}, "on_each_pair's_order": {"agree": 0, "disagree": 0, "too_close_to_tell": 1}}, "r²SCAN+rVV10 against RPA": {"on_each_member's_sign": {"agree": 2, "disagree": 0}, "on_each_pair's_order": {"agree": 0, "disagree": 0, "too_close_to_tell": 1}, "mean_difference": -0.24, "mean_absolute_difference_as_percent_of_the_mean_size": 25.7, "mean_absolute_difference_in_changes_between_members_as_percent_of_their_mean_size": null}, "rev-vdW-DF2 against RPA": {"on_each_member's_sign": {"agree": 2, "disagree": 0}, "on_each_pair's_order": {"agree": 0, "disagree": 0, "too_close_to_tell": 1}, "mean_difference": -0.1, "mean_absolute_difference_as_percent_of_the_mean_size": 10.7, "mean_absolute_difference_in_changes_between_members_as_percent_of_their_mean_size": null}, "vdW-DF2 against RPA": {"on_each_member's_sign": {"agree": 2, "disagree": 0}, "on_each_pair's_order": {"agree": 0, "disagree": 0, "too_close_to_tell": 1}, "mean_difference": 0.155, "mean_absolute_difference_as_percent_of_the_mean_size": 16.6, "mean_absolute_difference_in_changes_between_members_as_percent_of_their_mean_size": null}}}]}